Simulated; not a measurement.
{"reaction": "Rh(acac)3 + SiH4 → Rh(SiH3)(acac)2 + Hacac", "what": "Silylation in the gas: the SiH3 of SiH4 takes the place of acac on Rh, and that leaves with its H.", "abbreviations": {"Hacac": "acetylacetone (enol), C5H8O2", "acac": "acetylacetonate, C5H7O2"}, "about": "One reaction of two uncharged molecules in the gas. The first is a precursor for atomic layer or chemical vapour deposition, a fragment of one or the product of its earlier exchanges, and the other a co-reactant, etchant, by-product or radical that it may meet. Such reactions run where doses overlap, and are only analogues of those on a surface. The reaction was listed by rule, so the same pair may react faster in another way, and its molecules may never have been made. Each is taken as a monomer, though some, such as BH3 and many of Al's, dimerise. Formulas show which atoms are joined, and no multiple bonds.", "method": {"program": "PySCF 2.15.1, in Gaussian basis sets with density fitting. Elements beyond Kr have scalar-relativistic core potentials, and lighter ones no relativity.", "search": "The learned potential OrbMol-v2 searched each molecule's shapes, conformers and spins. It sought the path from random guesses with the bonds half made, and by drawing the free molecules together, and followed each saddle down on both sides. Isomers of one complex are taken to interconvert freely.", "structures": "The lowest few forms of each molecule and the lowest path's saddles were relaxed in ωB97X-D3(BJ), in def2-TZVP with def2-SVP on C and H. So were that path's intermediates, and the reactants' complex and the deepest one where the potential binds them by over 34 kJ/mol, in one whole spin. That functional also gave the harmonic vibrations (by finite differences), the dipoles, the Mayer bond orders and the Hirshfeld charges, whose free atoms are spherical, spin-restricted Hartree–Fock ones.", "energies": "Single points on those structures in def2-TZVPD, with no counterpoise correction. ωB97M-V is the main method, and each molecule has the spin that is lowest in it. Open shells are unrestricted, and so is a singlet saddle, pair's complex or molecule with a partly filled d shell, where ωB97X-D3(BJ) finds that lower. Those states were tested for stability only in that functional, from which the others start. The d⁰ molecules of Cr, Ru and Os were tested too, unless a doubt says otherwise, but are taken as open shells only where all four functionals prefer that by 8 kJ/mol or more, since exact exchange favours it. Other singlet molecules are restricted and untested. r²SCAN has no exact exchange, and usually puts barriers too low. Spin–orbit coupling is left out, but for the levels of free O, OH and halogen atoms, which are from separate first-order PBE0 runs in our DFT code.", "thermal_terms": "Ideal gases at 1 bar, of rigid rotors with unscaled harmonic vibrations, each in one conformer. The entropy of modes under about 100 cm⁻¹ is damped by Grimme's formula. All the methods share these terms.", "rates": "Transition-state theory from the free reactants over each saddle, with Eckart's tunnelling. That is in series with their meeting, as hard spheres 5 Å across, and with the products' parting, by detailed balance with such a meeting (or for a single product, with its falling apart at kT/h). They're forward rates, in the limit of high pressure, with any complex in a steady state. An error of 10 kJ/mol changes one eightfold at 300 °C. The shared entropies' error can be tenfold too, and isn't in the spread."}, "known_errors": ["Against measurements on small molecules, ωB97M-V missed three of our five marks. Its reaction enthalpies are off by 7 kJ/mol on average (8%) in 27 cases with no transition metal, which passed, and by 20 (24%) in 14 with one, which missed. Its 16 rates of abstraction are off threefold on average, which passed. Its 12 other rates are off twentyfold, and their changes between like cases by 106%, which missed. The worst are its only two of transition metals: Ti(NMe2)4 with NH3 is ten million times too slow, for no known reason, and Fe(CO)4 with H2, which changes spin, 20,000 times too fast. Its 20 activation energies are off by 7 kJ/mol (42%), which missed. In that order CCSD(T), which lacks that Ti case, is off by 6%, 16%, elevenfold, eightfold and 21%. Four more cases have no calculated rate. Nearly all the rates are of silanes and germanes, and none is of Mo, W, Ru, Rh or Ir, nor of an exchange between centres, a silylation, an addition to an oxo or a transfer of O.", "In 47 random cases with a rate, most of them small, a separate search from other random starts gave one over ten times higher in 1 (2%), by 300,000 times, and over ten times lower in 2.", "DFT refines only the potential's lowest saddle for a stage, unless that fails. "], "molecules": {"Rh(acac)3": {"spin": "singlet", "reacting_bonds": ["Rh–O 2.00 Å, order 0.56; summed over that group's 2 donor atoms, 1.11"], "charges_e": ["Rh +0.56"], "dipole_D": 0.01, "symmetry_number": 6}, "SiH4": {"spin": "singlet", "reacting_bonds": ["H–Si 1.48 Å, order 0.96"], "dipole_D": 0.0, "symmetry_number": 12}, "Rh(SiH3)(acac)2": {"spin": "singlet", "reacting_bonds": ["Rh–Si 2.24 Å, order 1.11"], "charges_e": ["Rh +0.38"], "dipole_D": 0.41, "symmetry_number": 2}, "Hacac": {"spin": "singlet", "reacting_bonds": ["H–O 1.01 Å, order 0.86"], "dipole_D": 3.23, "symmetry_number": 1}}, "reaction_enthalpy_at_298_K_kJ_mol": {"ωB97M-V": -1.3, "PW6B95-D3(BJ)": -10.0, "PBE0-D3(BJ)": -14.4, "r²SCAN-D4": 12.9, "range": "27.3 kJ/mol, 283% of their mean size", "signs": "differ"}, "of_which_zero_point_kJ_mol": 7.8, "reaction_entropy_at_298_K_J_mol_K": 64.8, "ωB97M-V_reaction_free_energy_at_1_bar_kJ_mol": {"100 °C": -25.9, "200 °C": -33.0, "300 °C": -40.1, "400 °C": -47.3}, "paths": [{"whole_spin": "singlet", "tries": 184, "path": "The lowest that one search found. A lower one may exist.", "another_search": "Those tries were in two searches, and the other's path is 3.1 powers of ten slower at 300 °C in ωB97M-V.", "stages": [{"saddle_between": "the reactants' complex and the products' complex, by descents on the potential, whose saddle is like this one", "imaginary_mode_cm-1": "799i", "enthalpy_over_the_free_reactants_at_298_K_kJ_mol": {"ωB97M-V": 121.7, "PW6B95-D3(BJ)": 115.0, "PBE0-D3(BJ)": 102.0, "r²SCAN-D4": 100.0, "range": "21.7 kJ/mol, 20% of their mean size", "signs": "agree"}, "of_which_zero_point_kJ_mol": -1.1, "entropy_at_298_K_J_mol_K": -132.3, "parting": ["Rh–O 2.01 Å, order 0.58; summed over that group's 2 donor atoms, 0.63", "H–Si 1.79 Å, order 0.21"], "forming": ["Rh–Si 2.43 Å, order 0.79", "H–O 1.46 Å, order 0.27"], "other_bonds_between_the_two": ["Rh–H 1.69 Å, order 0.35"], "charge_on_the_first_reactants_atoms_e": 0.0, "structure_Å": "Rh 0.00 0.00 0.00; C 2.13 4.43 0.70; H 2.04 5.27 0.00; H 1.41 4.57 1.52; H 3.14 4.42 1.14; C 1.86 3.08 0.05; O 2.10 2.08 0.76; C 1.39 3.06 -1.29; H 1.34 4.02 -1.81; C 1.05 1.93 -2.03; C 0.79 2.07 -3.51; H 1.44 1.37 -4.06; H -0.25 1.78 -3.71; H 0.96 3.10 -3.88; O 0.96 0.72 -1.62; C -2.07 3.39 1.57; H -2.89 3.50 2.30; H -1.20 3.97 1.90; H -2.38 3.80 0.60; C -1.65 1.95 1.39; O -0.77 1.78 0.49; C -2.24 0.95 2.19; H -2.99 1.27 2.91; C -1.94 -0.41 2.14; C -2.67 -1.37 3.04; H -3.42 -0.88 3.66; H -3.14 -2.15 2.43; H -1.93 -1.87 3.69; O -1.08 -0.97 1.38; C -3.00 -1.11 -2.94; H -3.07 -1.96 -3.63; H -2.99 -0.17 -3.52; H -3.89 -1.09 -2.30; C -1.77 -1.16 -2.07; O -1.66 -0.20 -1.25; C -0.86 -2.23 -2.23; H -1.11 -2.97 -2.99; C 0.32 -2.46 -1.51; C 1.15 -3.68 -1.82; H 2.15 -3.35 -2.13; H 1.26 -4.27 -0.90; H 0.70 -4.30 -2.61; O 0.81 -1.74 -0.57; Si 1.55 -0.45 1.82; H 1.34 0.84 0.60; H 3.01 -0.32 1.57; H 1.26 -1.88 2.05; H 1.16 0.33 3.01"}], "lowest_complexes_found": [{"what": "the products' complex", "enthalpy_over_the_free_reactants_at_298_K_kJ_mol": {"ωB97M-V": -31.7, "PW6B95-D3(BJ)": -38.5, "PBE0-D3(BJ)": -42.9, "r²SCAN-D4": -12.9, "range": "30.0 kJ/mol, 95% of their mean size", "signs": "agree"}, "entropy_at_298_K_J_mol_K": -115.5, "parting": ["Rh–O 4.98 Å, order 0.00", "H–Si 4.06 Å, order 0.00"], "forming": ["Rh–Si 2.25 Å, order 1.12", "H–O 1.01 Å, order 0.86"], "other_bonds_between_the_two": ["O–H 1.61 Å, order 0.16"], "charge_on_the_first_reactants_atoms_e": -0.08}]}], "rates": {"°C": [100, 200, 300, 400], "log10_rate_constant_cm3_per_molecule_and_s": {"ωB97M-V": [-30.2, -26.5, -24.0, -22.3], "PW6B95-D3(BJ)": [-29.3, -25.8, -23.4, -21.8], "PBE0-D3(BJ)": [-27.5, -24.3, -22.3, -20.8], "r²SCAN-D4": [-27.2, -24.1, -22.1, -20.6], "range": [3.0, 2.4, 1.9, 1.7]}, "ωB97M-V_log10_chance_per_collision": [-20.8, -17.2, -14.7, -13.0], "ωB97M-V_limited_at_300_°C_by": "a saddle", "ωB97M-V_tunnelling_factor_at_the_highest_saddle": [1.5, 1.3, 1.2, 1.1]}, "doubts": ["Some of these results are doubtful; see the notes after them."], "notes_on_the_results": {"doubts": ["On the potential the singlet saddle's descent towards the reactants stops in a strained form, about 108 kJ/mol over them. The way between the two wasn't sought, so the barrier may be higher."]}, "run_times": ["search over shapes, conformers and spins, with the learned potential OrbMol-v2, 2 runs (33 to 43 atoms): 173 to 277 s each on 16 vCPUs (AMD EPYC).", "ωB97X-D3(BJ) relaxations and vibrations, and single points in four functionals, in PySCF, 2 runs (33 to 43 atoms): 3,603 to 12,859 s each on 32 vCPUs (AMD EPYC).", "search over shapes, conformers and spins, with the learned potential OrbMol-v2, 2 runs (5 to 15 atoms): 13 to 67 s each on 4 vCPUs (AMD EPYC, Intel Xeon).", "ωB97X-D3(BJ) relaxations and vibrations, and single points in four functionals, in PySCF (5 atoms): 24 s on 4 vCPUs (AMD EPYC).", "ωB97X-D3(BJ) relaxations and vibrations, and single points in four functionals, in PySCF (15 atoms): 399 s on 8 vCPUs (AMD EPYC).", "search for a reaction's path, with the learned potential OrbMol-v2 (48 atoms): 4,103 s on 16 vCPUs (AMD EPYC).", "ωB97X-D3(BJ) saddle search and vibrations, and single points in four functionals, in PySCF, 2 runs (48 atoms): 15,977 to 17,608 s each on 32 vCPUs (AMD EPYC).", "ωB97X-D3(BJ) relaxation of a complex, its vibrations, and single points in four functionals, in PySCF, 2 runs (48 atoms): 27,435 to 30,210 s each on 32 vCPUs (Intel Xeon).", "search for a reaction's path, with the learned potential OrbMol-v2 (48 atoms): 2,252 s on 32 vCPUs (AMD EPYC)."]}